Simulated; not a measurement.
{"film": "amorphous In–Ga–Zn oxide (In:Ga:Zn = 1:4:1)", "defect": "one added F", "series": "Added F atoms in amorphous In–Ga–Zn oxide (In:Ga:Zn = 1:4:1), from site to site", "method": "Plane-wave PAW DFT in our DFT code, at the one k-point (¼, ¼, ¼) and at the film's own fixed lattice. r²SCAN found the structures, with the middle of a smooth cutoff at 330 eV in the searches and then at 540 eV. HSE06, DD-PBE0 and HISS are single points at those structures, at 510 eV. DD-PBE0 has 1/ε∞ = 0.294 of exact exchange, by the film's calculated ε∞, and HISS is a double range-separated hybrid. An even number of electrons was relaxed without spin, and then tested for a lower magnetic state in r²SCAN, but not in the hybrids. \"HSE06, relaxed\" is no single point, but has each structure converged again in HSE06. At each charge DFT relaxed starting structures about the site. Where a first round of those gave a form of the wanted sort, with an even number of electrons, a learned potential proposed more. The lowest form of that sort was taken, which needn't be the lowest in the cell. Where hops were searched, it then settled, step by step, into any lower minimum that it reaches with its charge kept, either over less than 0.2 eV or, if that minimum is no hop away, by a way no higher than its lowest hop. The film wasn't annealed about it. Only the ion F⁻ was searched, between the film's atoms or in the place of an O that it pushes out. The first starts lay within about 3.5 Å of the chosen O, and were followed wherever they relaxed to. A hop moves the defect by over 1.5 Å, or changes which anions are bonded to each other. It keeps its charge all the way, and in r²SCAN has a barrier back of at least 0.15 eV. Ways on which the charge leaves for a band weren't aimed at, and don't count. A move of under 2.5 Å counts only if the ion both loses a metal and gains one. Changing places with an O was hardly searched. A hop may only cross the void that it's in, and leaving that can take several times as much, so the lowest doesn't show how mobile it is. A hop's barrier is r²SCAN's highest saddle over the start, with no zero-point energy or correction for images. Where it has several, those within 0.1 eV of that one were tested too, and some lower ones, as where its prefactor is large. Its rate adds the waiting time over any of them that lengthens the wait by a quarter or more in some method. An untested one may still be the slowest. A rate is along that one way, and counts no time in any minimum but the start. A hop's end may fall further. A single hop may be undone, so these aren't the activation energies of diffusion. Climbing-image nudged elastic bands (NEBs) ran towards the likeliest neighbouring minima. A saddle was sought at each hump, and any that converged was relaxed down both sides, until saddles, or NEBs with no hump, joined the two ends, or a few rounds had run. The lowest hops found are given, with each sort of end in turn. Rates are from harmonic transition-state theory with quantum modes and no thermal expansion, times Skodje and Truhlar's tunnelling factor for a parabolic barrier. A prefactor is one saddle's rate divided by exp(−barrier/kT), so it includes the zero-point energy, which the barrier leaves out. Every method's rate has r²SCAN's prefactor, in which any other mode within 15 cm⁻¹ of zero counts as 15. The modes are the whole cell's, at the lower cutoff. Structures and charges are r²SCAN's. A way that was still unjoined after a few rounds of NEBs was dropped, unless those put it under every joined hop, in which case more were run. In, Ga and Zn count as bonded to O, F or N within 2.65, 2.35 and 2.5 Å, and to Cl within 0.35 more. Two anions are bonded within 2.1 Å, or 2.3 with Cl. A metal's count of O leaves out an added O₂. Its bond to O is broken or made if it passes that length by 0.15 Å on both sides.", "film's_making": "The film is modelled by 8 cubic, periodic and stoichiometric cells of 174 atoms, with no surface and no hydrogen of their own. A learned potential cooled each from a melt, at 10 K/ps from 1,900 to 700 K, at no pressure. r²SCAN relaxed the cells to zero pressure, though a cube keeps a shear stress of about 1 GPa, and aged them: it put a vacancy (neutral, and +2) or a proton at each O, or a hydride beside each metal atom, relaxed, undid that and relaxed again, and kept any form that was over 0.04 eV lower with no O–O or metal–metal bond. A wider search can still find lower ones. A sputtered or ALD film isn't made so, and its structure may differ.", "known_errors": "At 14 sites of seven such defects in two compositions, r²SCAN's search was repeated with about twice the starts and paths. Two, of F and Cl in an O's place, found lower starts and hadn't ended. Of the others' 14 lowest barriers, eight stayed within 0.05 eV, and six fell, by 3 to 23%, so a lower hop is often missed. Converged again in cells four times as large, in r²SCAN at the lower cutoff, 13 barriers moved by 0.06 eV (root mean square; 4% of their mean), and one of them by about 20%. Another, which moves 26 atoms, didn't converge there. At the same structures, 94 r²SCAN barriers, none of them O₂'s, differed in VASP by 0.05 eV (root mean square; 4% of their mean), and the oxide ion's by 9%. Against the RPA at the same structures, 131 barriers of F, Cl, N₂ and the oxide ion differed by 8% in r²SCAN, 4% in HSE06, 5% in DD-PBE0 and 14% in HISS (root mean squares, over their mean of 1.3 eV). These defects' prefactors weren't tested, and nor was the harmonic approximation.", "lab_check": "We know of no measured barrier or rate that is surely this defect's, so these values are unchecked.", "cell": {"atoms": "In12 Ga48 Zn12 O102", "side_Å": 12.86, "film's_density_g/cm³": 5.53}, "site": "cell 5, site 133, an O that was chosen at random, apart from its cell's others", "charges": [{"charge": "−1", "start": {"it_is": "a fluoride ion", "its_anions": [{"atom": "F", "its_metals_(and_how_many_O_each_has)": "Ga at 2.06 Å (4 O), In at 2.14 Å (5 O)", "Bader_charge_e": -0.79}]}, "search": "21 relaxations at neighbouring places, 17 NEBs and 17 saddles, some of which may be the same", "hops": [{"hop": "F moves to another place", "its_move_Å": 2.5, "its_metals": {"kept": "In", "lost": "Ga", "gained": "Ga"}, "saddles_on_the_way": 1, "film's_change": {"furthest_move": "F by 2.50 Å", "move_over_0.5_Å": "1 F and 3 O", "bonds_broken": "1 In–O", "bonds_made": "1 Ga–O"}, "saddle": {"its_unstable_mode_moves_most": "F", "its_anions": [{"atom": "F", "its_metals_(and_how_many_O_each_has)": "In at 2.01 Å (4 O)", "Bader_charge_e": -0.78}], "atoms_within_3.5_Å_of_the_moving_F_xyz": "F 0.00 0.00 0.00; In 0.00 -1.48 1.35; O -1.14 1.38 -1.61; Ga -2.56 0.51 -0.65; O 1.72 -2.08 0.32; O -0.86 0.05 2.60; In -0.43 -0.17 -2.81; O -0.29 -2.05 -2.00; O -2.92 -0.87 0.64; Ga 1.27 -2.70 -1.38; O -2.70 1.66 0.94; O 3.31 0.24 -0.72; Ga 3.20 -1.07 0.69; O -0.06 3.45 0.10; Ga -0.36 3.02 -1.69", "imaginary_wavenumber_cm⁻¹": 93}, "end": {"it_is": "a fluoride ion", "its_anions": [{"atom": "F", "its_metals_(and_how_many_O_each_has)": "Ga at 1.98 Å (5 O), In at 2.05 Å (4 O)", "Bader_charge_e": -0.79}]}, "end_over_the_start_eV": {"r²SCAN": 0.5, "HSE06": 0.45, "DD-PBE0": 0.42, "HISS": 0.38, "HSE06, relaxed": 0.44}, "barrier_eV": {"r²SCAN": 0.71, "HSE06": 0.64, "DD-PBE0": 0.62, "HISS": 0.57, "HSE06, relaxed": 0.64}, "barrier's_range_across_methods": {"eV": 0.14, "percent_of_their_mean": 22}, "zero-point_change_eV": 0.0, "rates": {"100 °C": {"prefactor_THz": 20.0, "log10_of_the_rate_per_second": {"r²SCAN": 3.7, "HSE06": 4.7, "DD-PBE0": 4.9, "HISS": 5.6, "HSE06, relaxed": 4.7}, "range_in_decades": 1.9}, "250 °C": {"prefactor_THz": 23.0, "log10_of_the_rate_per_second": {"r²SCAN": 6.5, "HSE06": 7.2, "DD-PBE0": 7.4, "HISS": 7.9, "HSE06, relaxed": 7.2}, "range_in_decades": 1.4}, "400 °C": {"prefactor_THz": 24.0, "log10_of_the_rate_per_second": {"r²SCAN": 8.1, "HSE06": 8.6, "DD-PBE0": 8.7, "HISS": 9.1, "HSE06, relaxed": 8.6}, "range_in_decades": 1.1}}}, {"hop": "F moves to another place", "its_move_Å": 4.26, "its_metals": {"kept": "none", "lost": "InGa", "gained": "Ga2"}, "saddles_on_the_way": 2, "film's_change": {"furthest_move": "F by 4.26 Å", "move_over_0.5_Å": "1 F and 1 O"}, "saddle": {"its_unstable_mode_moves_most": "F", "its_anions": [{"atom": "F", "its_metals_(and_how_many_O_each_has)": "Ga at 1.93 Å (4 O), Ga at 1.96 Å (4 O)", "Bader_charge_e": -0.8}], "atoms_within_3.5_Å_of_the_moving_F_xyz": "F 0.00 0.00 0.00; Ga 1.21 0.20 1.48; Ga 0.41 -1.79 -0.69; O 1.00 -1.64 1.27; O -1.07 -1.21 -1.74; O 0.26 1.86 1.52; O 0.49 1.61 -1.74; Ga 0.03 2.57 -0.24; Ga -0.89 0.58 -2.44; O -1.76 2.11 -0.81; O 2.86 0.86 0.86; Ga -3.01 1.24 0.19; O 1.87 -1.94 -1.89", "imaginary_wavenumber_cm⁻¹": 130}, "end": {"it_is": "a fluoride ion", "its_anions": [{"atom": "F", "its_metals_(and_how_many_O_each_has)": "Ga at 1.92 Å (4 O), Ga at 1.94 Å (4 O)", "Bader_charge_e": -0.78}]}, "end_over_the_start_eV": {"r²SCAN": 0.29, "HSE06": 0.23, "DD-PBE0": 0.19, "HISS": 0.11, "HSE06, relaxed": 0.23}, "barrier_eV": {"r²SCAN": 1.46, "HSE06": 1.44, "DD-PBE0": 1.42, "HISS": 1.45, "HSE06, relaxed": 1.43}, "barrier's_range_across_methods": {"eV": 0.03, "percent_of_their_mean": 2}, "zero-point_change_eV": 0.02, "rates": {"100 °C": {"prefactor_THz": 5.9, "log10_of_the_rate_per_second": {"r²SCAN": -6.9, "HSE06": -6.6, "DD-PBE0": -6.5, "HISS": -6.8, "HSE06, relaxed": -6.6}, "range_in_decades": 0.4}, "250 °C": {"prefactor_THz": 7.1, "log10_of_the_rate_per_second": {"r²SCAN": -1.2, "HSE06": -1.0, "DD-PBE0": -0.9, "HISS": -1.1, "HSE06, relaxed": -0.9}, "range_in_decades": 0.3}, "400 °C": {"prefactor_THz": 7.7, "log10_of_the_rate_per_second": {"r²SCAN": 2.0, "HSE06": 2.1, "DD-PBE0": 2.2, "HISS": 2.0, "HSE06, relaxed": 2.2}, "range_in_decades": 0.2}}}], "barriers_of_the_other_hops_that_were_found,_in_r²SCAN_at_the_lower_cutoff_eV": [1.51, 1.9, 2.17]}], "note_on_the_runs": "A run of rough relaxations has up to four, with the time of all and the steps of the longest.", "run_times": ["rough r²SCAN relaxations of a search, in our DFT code, 6 runs (175 atoms): 99 to 1,356 s each on 4 vCPUs (AMD EPYC, Intel Xeon).", "rough r²SCAN bands, with their saddles and descents, in our DFT code, 17 runs (175 atoms): 708 to 4,899 s each on 4 vCPUs (AMD EPYC, Intel Xeon).", "r²SCAN saddle search and single point, in our DFT code, 2 runs (175 atoms): 256 to 601 s each on 8 vCPUs (AMD EPYC, Intel Xeon).", "single points in HSE06, DD-PBE0, HISS, with the search for lower states, in our DFT code, 4 runs (175 atoms): 39 to 67 s each on one H100.", "HSE06 saddle search and single point, in our DFT code, 2 runs (175 atoms): 39 s each on one H100.", "r²SCAN relaxation and single point, in our DFT code, 2 runs (175 atoms): 158 to 589 s each on 8 vCPUs (AMD EPYC, Intel Xeon).", "HSE06 relaxation and single point, in our DFT code, 2 runs (175 atoms): 24 to 29 s each on one H100.", "the whole cell's rough r²SCAN force constants, by finite differences, in our DFT code, 3 runs (175 atoms): 217 to 256 s each on one H100."]}